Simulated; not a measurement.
{"series": "Thermal ALD from RhF6 and Al(CH3)3", "what_changes": "the film or its face", "about": "These values are gathered from the members' own records, and the series may have further members that aren't given here. A pair of members is compared in the methods that have both. The methods disagree on it if two put it in opposite orders, each by more than any stated margin, and it's otherwise too close to tell if one is within that margin. Signs are counted likewise. A percentage is null where the mean size is within the margin. Agreement between methods doesn't show that they're right.", "quantities": [{"quantity": "the width of the film's window of self-limited growth up to 400 °C, in K (25 for each temperature in it)", "methods_and_checks": ["Our own mean-field simulations of thermal ALD on one face of the film, every 25 °C from 50 to 650 °C, with rate constants from plane-wave DFT: rev-vdW-DF2's structures and vibrations, and each functional's single points. Doses are 10 Pa of the precursor for 2 s and 100 Pa of each co-reactant for 10 s. optB88-vdW is close kin to rev-vdW-DF2, and RPBE has no dispersion, which can give a molecule a false barrier to landing. The model has only the film's own surface and buries free carbon only where a quantity says so, so it can miss the decomposition that ends a real window. It assumes that by-products never return, so that an uphill cycle can run, that a dose of Si or B limits itself, and that just one layer of a compound film can react in a cycle, and mixes freely. It also assumes that H and a co-reactant's own species don't crowd the precursor's, though in DFT's layers they do. Many windows rest on that, so a note gives rev-vdW-DF2's value with shared crowding where it differs. Each cycle has its own list of steps, whose choice can change a carbon-bearing precursor's growth hundreds of times, and decide whether there is any. A full layer can jam, since a step's products need their whole size in it, which can give a false lack of growth. Growth can be very sensitive to those sizes: making one residue 7% smaller cut one cycle's a hundredfold, and giving fragments that differ only in H their own sizes, in place of one, moved some onsets by over 200 K, in several functionals alike. Growth counts as the film's where it's near its composition, the precursor doesn't go on depositing with its residues, and no one foreign solid stays favoured, with over one atom a nm² of its foreign elements on the face, through all the doses (in unlimited growth, the precursor's) of the last cycle, or of most of the last ones where they swing. One usually is after some dose, so a real film may be impure. Growth doesn't count as self-limited where a longer dose of the precursor, or of a co-reactant with Al or Zn, was found to raise the deposit steeply, to several layers. All four functionals put every checked deposition from a halide, a carbonyl or RuO4 too far uphill, by about half of its enthalpy's mean size, so a lack of growth, or etching, may be false even where they agree. This model missed our pass mark against published processes (70% of each outcome right, and temperatures within 50 K, better than guessing their median and 75% in order). So did an earlier version, whose cases guided its changes. It ran at its own doses, on flat faces, and is fitted to no case, but wasn't built blind to any. Growth counted, self-limited or not, at any temperature that the paper tried, unless one foreign solid stayed favoured. The figures are rev-vdW-DF2's. Its new cases are too few for a pass. Of 6 processes that grew the metal, it grew it in 3, but all of those are just old cases with one more dose. In 6 that grew an oxide or a nitride, it grew no metal, but nothing else either. For 7 precursors, its temperatures of decomposition were a mean 219 K from the published ones (42% of the absolute temperature; +162 K with its sign), or 120 K (23%; +40 K) if their carbon can become graphite, against 85 K for guessing their median. Many of the published ones are only upper bounds, and one is disputed. On the old cases, which are no test of the changes, it grew the metal in 19 of the 24 that did (RPBE in 4, and rev-vdW-DF2 in 2 if every adsorbate crowds every other), and wrongly in 3 of the 11 that didn't. It was off by 78 K (16%; +58 K) in 18 lowest reported temperatures of growth, against 47 K for guessing, and by 267 K (50%; +255 K) in 8 of decomposition, or 126 K (24%; +37 K) with graphite, against 86 K. Temperatures outside 50 to 650 °C count as those ends, and without graphite 9 of the 15 precursors didn't decompose below 650 °C. Most of the processes that grew the metal burn the ligands of Ru, Rh or Ir, and none confirms the model's growth from a chloride, or of a silicide or an aluminide. The model also missed our pass mark on published processes for Co, Cu, Ni, Pt, W and four nitrides, with no silicide or aluminide among them. They were listed beforehand, but the model was then changed after runs on closely related cycles, and a few weren't calculated. In rev-vdW-DF2 it grew the metal in 13 of 15 that did (7 if every adsorbate crowds every other, and 4 in RPBE), though two of those were only a Cu precursor's own decomposition. The count stayed at 13 until more of nitrogen's steps were added, which made it 14, but that came after these results had been seen, so the gain is no test. It grew the metal in just 2 of 12 more that had been set aside as poorer tests. It grew a conducting nitride in 2 of 10 that did, and only from 450 °C. Of 28 that gave an oxide, another nitride or nothing, it wrongly grew the conductor in 11 (4 with that crowding), and nothing in 14. With O₂ or O₃ as the only co-reactant, all 12 processes of Co, Cu, Ni and W really gave oxides, but it gave the metal in 7. It was off by a mean 122 K (23% of the absolute temperature; +89 K with its sign) in 11 lowest reported temperatures of growth, most of all on the nitrides, against 79 K for guessing their median. In 11 temperatures of decomposition, many only bounds and none on Cu or Ni, it was off by 264 K (51%; +264 K), or 135 K (26%; +84 K) with graphite, against 66 K. Those figures count as 650 °C the 2 that didn't grow below that, and the 7 that didn't decompose (1 with graphite)."], "members": [{"member": "Rh(111)", "note": "AlF or AlF3 or RhF4 or RhF5 leaves as fast as its vapour pressure in the model allows at 100 and 350 to 475 °C in rev-vdW-DF2; 150, 425 and 475 to 650 °C in r²SCAN+rVV10; 150, 250, 350 and 400 to 550 °C in optB88-vdW; 150 to 200 °C in RPBE. That rate is an upper bound, and the pressure can be several powers of ten off, so any etching, onset or end of growth there is unsure. At 350 °C in rev-vdW-DF2; 375 to 400 °C in optB88-vdW the cycles don't settle, but swing, and their mean is given. Such swings need the model's uniform layer, and may not be real. Near or below the simulated amounts of CHC*, DFT's layers rebuild the face or react, so their saturation is unsure, and a real face may go on reacting.", "rev-vdW-DF2": 0.0, "r²SCAN+rVV10": 0.0, "optB88-vdW": 0.0, "RPBE": 0.0}, {"member": "RhAl(110)", "note": "AlF or AlF3 or RhF4 or RhF5 leaves as fast as its vapour pressure in the model allows at 75 to 100 and 375 to 500 °C in rev-vdW-DF2; 150 to 200 and 500 to 650 °C in r²SCAN+rVV10; 125 to 175 and 400 to 500 °C in optB88-vdW. That rate is an upper bound, and the pressure can be several powers of ten off, so any etching, onset or end of growth there is unsure. At 375 to 400 °C in rev-vdW-DF2; 175 °C in r²SCAN+rVV10 the cycles don't settle, but swing, and their mean is given. Such swings need the model's uniform layer, and may not be real. In rev-vdW-DF2 at 375 to 400 °C a dose converts or removes nearly all of the main solid in the one layer within reach, so with a deeper reach it might go on. Near or below the simulated amounts of F*, DFT's layers rebuild the face or react, so their saturation is unsure, and a real face may go on reacting.", "rev-vdW-DF2": 0.0, "r²SCAN+rVV10": 0.0, "optB88-vdW": 0.0, "RPBE": 0.0}], "agreement": {"margin": 25.0, "all methods but RPBE": {"on_each_member's_sign": {"agree": 0, "disagree": 0, "too_close_to_tell": 2}, "on_each_pair's_order": {"agree": 0, "disagree": 0, "too_close_to_tell": 1}}, "all methods": {"on_each_member's_sign": {"agree": 0, "disagree": 0, "too_close_to_tell": 2}, "on_each_pair's_order": {"agree": 0, "disagree": 0, "too_close_to_tell": 1}}, "r²SCAN+rVV10 against rev-vdW-DF2": {"on_each_member's_sign": {"agree": 0, "disagree": 0, "too_close_to_tell": 2}, "on_each_pair's_order": {"agree": 0, "disagree": 0, "too_close_to_tell": 1}, "mean_difference": 0.0, "mean_absolute_difference_as_percent_of_the_mean_size": null, "mean_absolute_difference_in_changes_between_members_as_percent_of_their_mean_size": null}, "optB88-vdW against rev-vdW-DF2": {"on_each_member's_sign": {"agree": 0, "disagree": 0, "too_close_to_tell": 2}, "on_each_pair's_order": {"agree": 0, "disagree": 0, "too_close_to_tell": 1}, "mean_difference": 0.0, "mean_absolute_difference_as_percent_of_the_mean_size": null, "mean_absolute_difference_in_changes_between_members_as_percent_of_their_mean_size": null}, "RPBE against rev-vdW-DF2": {"on_each_member's_sign": {"agree": 0, "disagree": 0, "too_close_to_tell": 2}, "on_each_pair's_order": {"agree": 0, "disagree": 0, "too_close_to_tell": 1}, "mean_difference": 0.0, "mean_absolute_difference_as_percent_of_the_mean_size": null, "mean_absolute_difference_in_changes_between_members_as_percent_of_their_mean_size": null}}}]}